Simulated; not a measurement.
{"property": "ideal compressive strength", "host": "TaAl3", "host_structure": "D0₂₂", "load": "compression along [0 0 1]", "series": ["Ideal strengths of D0₂₂ TaAl3", "The ideal strength of D0₂₂ crystals in compression along [0 0 1]"], "definition": "The crystal is shortened along [0 0 1], which is z, with its atoms and the other five stresses relaxed. The stress and strain along z count as positive in compression. The x axis is along [1 0 0]. The ideal strength is the first peak of the true stress against the engineering strain, along a path that keeps the cell's periodicity and the symmetry that the load leaves. It is an upper bound for a crystal with no defects, and real ones usually fail far below it.", "method": "r²SCAN, PBEsol and RPBE each relaxed the crystal and followed its own path, in VASP 6.6.1 (a patched build), in a cell of 4 atoms with 3,087 k-points and Methfessel–Paxton smearing of 0.2 eV. All values are from plane waves to 600 eV and the PAW datasets Ta_sv_GW and Al. Stresses were corrected for the basis's Pulay stress. An optimiser of ours relaxed whatever the load's symmetry leaves free, until what was left should change the stress by about 1% or 0.02 GPa, though a point, even the peak, can be some 6% high where the crystal is about to give way. The highest point was then nudged, within that symmetry, and relaxed again more tightly. A fall of under 2% or 0.12 GPa isn't counted as a peak. The peak is the highest calculated point, so its strain can be off by half a step, and its stress can be about 2% low. The runs had no spin, and at the highest stress a start from parallel moments found no lower state. r²SCAN's path was tested near its highest stress, and further back if it was unstable there. The test took the phonons by finite displacements (Phonopy), at the 8 wavevectors of a supercell of 32 atoms with 128 k-points, and long waves in every direction from the elastic constants under that stress. It misses instabilities at other wavevectors, and any that has healed by that strain. Wavevectors are in the conventional cell's reciprocal vectors. There is no spin–orbit coupling, zero-point motion or temperature.", "known_errors": "Values of this sort haven't been checked against measurements. In a sample of cases, a finer k-mesh with less smearing moved most peaks by under 1%, but several metals' by up to 7%. Where a curve pauses, the mesh can also decide whether that pause counts as the first peak, and so change the value severalfold. Single points in a second code, our DFT code, on the same structures gave most peak stresses within 2%, and all over 1 GPa within 6%. A metal's first slope is less certain than its peak. ", "peak_stress_GPa": {"r2SCAN": 35.6, "PBEsol": 33.3, "RPBE": 31.6}, "agreement": "The methods span 4 GPa, or 12% of their mean size.", "strain_at_the_peak_percent": {"r2SCAN": 14.0, "PBEsol": 13.2, "RPBE": 14.0}, "how_the_path_ends": {"r2SCAN, PBEsol and RPBE": "The stress passes through a smooth peak."}, "earlier_instability": "In r²SCAN no tested phonon or long wave is clearly unstable at a strain of 12.0%, where the stress is 97% of its highest.", "peak_stress_over_modulus_under_this_load_r2SCAN": 0.125, "unstrained_crystal": {"space_group": "I4/mmm (139)", "conventional_cell_to_which_the_indices_refer": {"r2SCAN": {"a_ang": 3.833, "c_ang": 8.496}, "PBEsol": {"a_ang": 3.83, "c_ang": 8.503}, "RPBE": {"a_ang": 3.882, "c_ang": 8.61}}, "modulus_under_this_load_from_the_elastic_constants_r2SCAN_GPa": 284, "the_same_from_a_parabola_through_the_path's_first_three_points_r2SCAN_GPa": 285, "structure_r2SCAN": {"cell_ang": [[-1.916, 1.916, 4.248], [1.916, -1.916, 4.248], [1.916, 1.916, -4.248]], "atoms_ang": ["Ta 0.000 0.000 0.000", "Al 0.000 0.000 4.248", "Al 0.000 1.916 2.124", "Al 1.916 0.000 2.124"]}}, "path_r2SCAN": {"columns": ["strain_percent", "stress_GPa", "energy_meV_per_atom", "volume_change_percent", "strain_along_x_percent", "strain_along_y_percent", "the_Ta–Al_bond_that_stretches_most_ang"], "rows": ["0.0 | -0.01 | 0.0 | 0.0 | 0.0 | 0.0 | 2.71", "0.8 | 2.29 | 0.9 | -0.5 | 0.1 | 0.1 | 2.714", "2.0 | 5.85 | 5.7 | -1.3 | 0.3 | 0.3 | 2.72", "4.0 | 12.0 | 23.2 | -2.6 | 0.7 | 0.7 | 2.731", "6.0 | 18.3 | 53.3 | -3.6 | 1.2 | 1.2 | 2.744", "8.0 | 24.5 | 96.2 | -4.6 | 1.8 | 1.8 | 2.76", "10.0 | 30.2 | 151.7 | -5.4 | 2.5 | 2.5 | 2.779", "12.0 | 34.3 | 218.7 | -5.8 | 3.5 | 3.5 | 2.805", "14.0 | 35.6 | 293.1 | -5.7 | 4.7 | 4.7 | 2.838", "15.0 | 34.8 | 330.8 | -5.5 | 5.4 | 5.4 | 2.857", "16.0 | 33.7 | 367.8 | -5.3 | 6.2 | 6.2 | 2.878"]}, "tests_of_stability_r2SCAN": {"columns": ["strain_percent", "lowest_phonon", "stiffness_of_the_softest_long_wave_GPa"], "rows": ["12.0 | 2.97 THz at q = (0.5, 0.5, 0) | 58.5"]}, "path_PBEsol_strain_percent_and_stress_GPa": "0.0 0.01; 0.8 2.2; 2.0 5.59; 4.0 11.5; 6.0 17.4; 8.0 23.3; 10.0 28.7; 12.0 32.7; 13.2 33.3; 14.0 33.1; 15.0 31.9; 16.0 30.8", "path_RPBE_strain_percent_and_stress_GPa": "0.0 -0.01; 0.8 2.02; 2.0 5.15; 4.0 10.6; 6.0 16.1; 8.0 21.7; 10.0 26.8; 12.0 30.7; 14.0 31.6; 15.0 30.8; 16.0 29.6", "at_the_highest_stress_r2SCAN": {"space_group": "I4/mmm (139)", "stresses_xx_yy_zz_yz_xz_xy_GPa_tension_positive": [-0.01, -0.01, -35.6, 0.0, 0.0, 0.0], "bonds_in_the_cell_with_their_lengths_unstrained_and_here_ang": ["4 Ta–Al: 2.71 to 2.84", "4 Al–Al: 2.71 to 2.84", "8 Ta–Al: 2.86 to 2.71", "8 Al–Al: 2.86 to 2.71"], "structure": {"cell_ang": [[-2.007, 2.007, 3.653], [2.007, -2.007, 3.653], [2.007, 2.007, -3.653]], "atoms_ang": ["Ta 0.000 0.000 0.000", "Al 0.000 0.000 3.653", "Al 0.000 2.007 1.827", "Al 2.007 0.000 1.827"]}}, "run_times": ["r²SCAN relaxation of the crystal, in VASP (4 atoms): 631 s on 16 vCPUs (AMD EPYC).", "r²SCAN relaxations along the path, in VASP (4 atoms): 1,207 s on 16 vCPUs (Intel Xeon).", "r²SCAN single point at the peak, and a trial of moments, in VASP (4 atoms): 229 s on 16 vCPUs (AMD EPYC).", "r²SCAN phonons and stiffness of the unstrained crystal, in VASP (32 atoms): 1,838 s on 32 vCPUs (Intel Xeon).", "r²SCAN phonons and stiffness of the strained crystal, in VASP (32 atoms): 1,863 s on 32 vCPUs (AMD EPYC).", "PBEsol relaxation of the crystal, in VASP (4 atoms): 64 s on 16 vCPUs (AMD EPYC).", "PBEsol relaxations along the path, in VASP (4 atoms): 786 s on 16 vCPUs (AMD EPYC).", "RPBE relaxation of the crystal, in VASP (4 atoms): 93 s on 16 vCPUs (AMD EPYC).", "RPBE relaxations along the path, in VASP (4 atoms): 487 s on 16 vCPUs (Intel Xeon)."]}